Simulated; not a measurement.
{"material": "Fd-3m Ge(111) on P-42₁m BaS₃(101)", "family": "junctions of semiconductors and insulators", "design": {"substrate": "BaS3", "film": "Ge", "fit": 1}, "method": "One abrupt interface between two stoichiometric slabs in vacuum, at 0 K, with the film strained to the substrate. Indices are on the axes of each space group's standard setting. Each crystal was relaxed beforehand in r²SCAN+rVV10 in VASP. The learned potential PET-MAD ranked its faces and endings, and with D3 chose the arrangement, and but for magnetic metals and some other magnets set the film's thinning and inner displacements and each slab's far face, which DFT holds as they are. r²SCAN+rVV10 in our DFT code (PAW, 480 eV, dipole correction) relaxed up to 6 Å on each side of the interface, and the same atoms of each slab alone, for up to three pairs of endings. The values are those of the pair with the highest work of separation less the cost of its two cuts, which is the potential's less what the bare slabs gain in DFT. Band edges are those of the unstrained bulk crystals in HSE06, plus any spin–orbit shift from r²SCAN in VASP, lined up by the atoms' potentials in each slab's middle, and followed to the interface along any field there.", "check_against_measurements": {"summary": "The valence offsets were compared with published measurements on 103 pairs, whatever face was measured, and the conduction offsets on 40, many of them derived from measured gaps. They were 0.91 and 0.93 eV off (root mean square). Half of the valence offsets were within 0.38 eV, but 19 missed by over 1 eV, and the worst by 3.9 eV. Sorted afterwards, those with a face that is said to be made neutral by a partly filled plane, or with a warning of a field, did no better than predicting no change, and those with a gap of over 6 eV were about 1.2 eV off. The work and the dipole are unchecked. About a fifth of the library was added after this comparison: most of its magnets, ordered alloys and semimetals, every crystal of over 24 atoms, and those with Pr, Nd or a noble gas.", "properties": {"valence offset": {"bar": "missed, with a mean error in a change of 0.92 eV, against a bar of 0.35 and 1.76 for predicting no change", "least_change_taken_as_resolved": "0.95 eV"}, "conduction offset": {"bar": "missed, with a mean error in a change of 0.70 eV, against a bar of 0.35 and 1.42 for predicting no change", "least_change_taken_as_resolved": "0.95 eV"}}}, "known_limit": "Our DFT code often warns that a k-mesh, which is shifted off Γ, lacks the crystal's symmetry. For 107 bulk crystals with that warning, the HSE06 gaps were within 0.1 eV of VASP's. Its effect on the slabs is untested.", "warnings": ["Nothing tests how far the two crystals would react in time, or whether this interface could be grown. Other faces, endings or oxygen contents can give very different values."], "caution": "Some of these results are doubtful; see the notes after them.", "substrate": {"formula": "BaS3", "space_group": "P-42_1m", "lattice_lengths_A": [6.869, 6.869, 4.164], "face": "(101)", "cells_in_the_ending": 1, "outer_planes_before_relaxing": "S, Ba at 0.6 Å, S₂ at 1.3 Å, S₂ at 1.6 Å", "on_the_relaxed_bare_face": "each element's outermost atom lies at a depth of 0.0 Å for S and 0.8 Å for Ba", "hse06_gap_eV": 2.45, "r2scan_rvv10_gap_without_spin_orbit_coupling_eV": 1.77, "spin_orbit_coupling_included": true, "bare_ionisation_energy_eV": 5.06, "bare_electron_affinity_eV": 2.61}, "film": {"formula": "Ge", "space_group": "Fd-3m", "lattice_lengths_A": [5.658, 5.658, 5.658], "face": "(111)", "cells_in_the_ending": 1, "outer_planes_before_relaxing": "Ge, Ge at 0.8 Å", "note": "The lattice lengths are the unstrained crystal's, and the bare levels the strained film's.", "hse06_gap_eV": 0.67, "r2scan_rvv10_gap_without_spin_orbit_coupling_eV": 0.44, "spin_orbit_coupling_included": true, "bare_ionisation_energy_eV": 4.82, "bare_electron_affinity_eV": 4.15}, "fit": "4 cells of Ge(111) on 1 of BaS₃(101), with [1-21] along [010], in 55.2 Å² and 108 atoms; the film is strained by +0.4% and −0.9% in the plane and +0.2% along its normal", "values": {"valence_offset_eV": 0.8, "conduction_offset_eV": -0.98, "work_of_separation_J_per_m2": 0.96, "shortest_distance_across_A": 2.17, "interface_dipole_eV": 0.56, "alignment": "straddling (type I), with the lower conduction edge in Ge and the higher valence edge in Ge"}, "standard_errors": {}, "definitions": {"valence_offset_eV": "The film's valence edge less the substrate's.", "conduction_offset_eV": "The film's conduction edge less the substrate's.", "work_of_separation_J_per_m2": "The energy to part the interface into two relaxed slabs, with the film still strained.", "shortest_distance_across_A": "The shortest distance between an atom of the substrate and one of the film.", "interface_dipole_eV": "How far joining raises the film's levels against the substrate's, from where a common vacuum level puts them."}, "search": ["the learned potential PET-MAD, with D3's dispersion, relaxed 32 placings, and has a work of separation of 0.97 J/m² for this one", "BaS₃ ends, before relaxing and in one cell of its face, in S, Ba at 0.6 Å, S₂ at 1.3 Å, S₂ at 1.6 Å", "Ge ends, before relaxing and in one cell of its face, in Ge, Ge at 0.8 Å", "the far face of Ge, away from the interface, is capped with hydrogen, which the count of atoms includes"], "other_endings": [], "bonding": "shortest distance across 2.17 Å (Ge–S, the film's atom first); contacts within 1.17 times their covalent radii and 0.7 Å of both atoms' shortest: Ge–S 3.6 per nm² at 2.17–2.31 Å, Ge–Ba 1.8 per nm² at 3.24 Å", "structure": {"cell_A": [[6.869, 0.0, 0.0], [0.0, 8.032, 0.0], [0.0, 0.0, 60.48]], "symbols": "S Ba S S S S Ba S S Ba S S S S Ba S S Ba S S S S Ba S S Ba S S S S Ba S S Ba S S S S Ba S S Ba S S S S Ba S Ge Ge Ge Ge Ge Ge Ge Ge Ge Ge Ge Ge Ge Ge H Ge Ge Ge Ge Ge Ge Ge Ge Ge Ge Ge Ge Ge Ge H Ge Ge Ge Ge Ge Ge Ge Ge Ge Ge Ge Ge Ge Ge H Ge Ge Ge Ge Ge Ge Ge Ge Ge Ge Ge Ge Ge Ge H", "substrate_atoms": 48, "positions_from_the_learned_potential_A": [[4.63, 2.55, 7.71], [3.44, 7.82, 8.54], [2.29, 4.75, 8.97], [0.06, 7.42, 9.01], [3.5, 3.09, 9.35], [5.66, 5.82, 9.28], [6.81, 2.9, 10.03], [1.19, 7.95, 10.67], [4.67, 0.55, 11.36], [3.42, 5.65, 11.89], [2.19, 2.69, 12.59], [6.86, 5.26, 12.62], [3.41, 1.05, 12.93], [5.64, 3.61, 12.94], [0.0, 0.6, 13.66], [1.23, 5.72, 14.22], [4.67, 6.45, 14.89], [3.43, 3.54, 15.44], [2.2, 0.53, 16.16], [0.0, 3.09, 16.18], [3.43, 6.92, 16.49], [5.64, 1.46, 16.5], [0.0, 6.48, 17.22], [1.23, 3.56, 17.78], [4.67, 4.29, 18.45], [3.43, 1.38, 19.0], [2.2, 6.4, 19.72], [0.0, 0.93, 19.74], [3.43, 4.76, 20.05], [5.64, 7.33, 20.07], [0.0, 4.32, 20.78], [1.23, 1.4, 21.34], [4.67, 2.14, 22.01], [3.43, 7.25, 22.57], [2.19, 4.23, 23.31], [6.85, 6.79, 23.25], [3.42, 2.58, 23.61], [5.61, 5.16, 23.6], [6.82, 2.18, 24.38], [1.22, 7.23, 24.85], [4.62, 8.03, 25.58], [3.46, 4.93, 26.21], [2.08, 2.13, 26.74], [6.33, 4.17, 27.11], [3.32, 0.52, 27.12], [5.43, 2.9, 28.49], [0.14, 7.85, 27.77], [2.19, 5.74, 28.81], [4.48, 1.33, 51.23], [5.61, 7.35, 50.45], [5.61, 7.35, 48.01], [3.31, 7.35, 47.18], [3.3, 7.35, 44.73], [4.44, 1.32, 43.91], [4.45, 1.32, 41.46], [5.58, 7.35, 40.64], [5.59, 7.35, 38.18], [3.29, 7.35, 37.36], [3.32, 7.35, 34.91], [4.42, 1.33, 34.01], [4.37, 1.26, 31.53], [5.57, 7.32, 30.69], [4.48, 1.33, 52.77], [4.48, 5.34, 51.23], [5.61, 3.33, 50.45], [5.61, 3.33, 48.01], [3.31, 3.33, 47.18], [3.3, 3.33, 44.73], [4.44, 5.34, 43.91], [4.45, 5.34, 41.46], [5.58, 3.33, 40.64], [5.59, 3.33, 38.18], [3.29, 3.33, 37.36], [3.28, 3.32, 34.91], [4.44, 5.31, 34.07], [4.46, 5.37, 31.62], [5.58, 3.31, 30.77], [4.48, 5.34, 52.77], [1.04, 3.33, 51.23], [2.18, 1.33, 50.45], [2.18, 1.32, 48.01], [6.75, 1.32, 47.18], [6.74, 1.32, 44.73], [1.0, 3.33, 43.91], [1.01, 3.33, 41.46], [2.15, 1.32, 40.64], [2.16, 1.32, 38.18], [6.73, 1.32, 37.36], [6.71, 1.34, 34.91], [0.99, 3.33, 34.03], [1.05, 3.25, 31.55], [2.1, 1.25, 30.53], [1.05, 3.34, 52.77], [1.04, 7.35, 51.23], [2.18, 5.34, 50.45], [2.18, 5.34, 48.01], [6.75, 5.34, 47.18], [6.74, 5.34, 44.73], [1.0, 7.35, 43.91], [1.01, 7.35, 41.46], [2.15, 5.34, 40.64], [2.16, 5.34, 38.18], [6.73, 5.34, 37.36], [6.74, 5.33, 34.92], [1.0, 7.36, 34.14], [0.95, 7.44, 31.72], [2.1, 5.4, 30.95], [1.05, 7.35, 52.77]], "relaxed_positions_A": [[4.63, 2.55, 7.71], [3.44, 7.82, 8.54], [2.29, 4.75, 8.97], [0.06, 7.42, 9.01], [3.5, 3.09, 9.35], [5.66, 5.82, 9.28], [6.81, 2.9, 10.03], [1.19, 7.95, 10.67], [4.67, 0.55, 11.36], [3.42, 5.65, 11.89], [2.19, 2.69, 12.59], [6.86, 5.26, 12.62], [3.41, 1.05, 12.93], [5.64, 3.61, 12.94], [0.0, 0.6, 13.66], [1.23, 5.72, 14.22], [4.67, 6.45, 14.89], [3.43, 3.54, 15.44], [2.2, 0.53, 16.16], [0.0, 3.09, 16.18], [3.43, 6.92, 16.49], [5.64, 1.46, 16.5], [0.0, 6.48, 17.22], [1.23, 3.56, 17.78], [4.67, 4.29, 18.45], [3.43, 1.38, 19.0], [2.2, 6.4, 19.72], [0.0, 0.93, 19.74], [3.43, 4.76, 20.05], [5.64, 7.33, 20.07], [0.0, 4.32, 20.78], [1.23, 1.4, 21.34], [4.67, 2.14, 22.01], [3.43, 7.25, 22.57], [2.2, 4.25, 23.31], [6.85, 6.8, 23.25], [3.43, 2.6, 23.62], [5.62, 5.17, 23.59], [6.87, 2.19, 24.34], [1.24, 7.23, 24.85], [4.62, 8.09, 25.52], [3.47, 4.94, 26.19], [2.07, 2.15, 26.86], [6.36, 4.25, 27.15], [3.33, 0.5, 27.09], [5.42, 2.93, 28.45], [0.07, 7.88, 27.67], [2.32, 6.05, 28.8], [4.52, 1.33, 51.19], [5.65, 7.36, 50.41], [5.65, 7.35, 47.97], [3.35, 7.35, 47.14], [3.34, 7.35, 44.69], [4.48, 1.33, 43.87], [4.49, 1.33, 41.42], [5.62, 7.35, 40.6], [5.63, 7.35, 38.15], [3.33, 7.35, 37.32], [3.34, 7.34, 34.87], [4.45, 1.32, 34.04], [4.53, 1.2, 31.54], [5.52, 7.24, 30.51], [4.52, 1.33, 52.74], [4.52, 5.35, 51.19], [5.65, 3.34, 50.41], [5.65, 3.34, 47.97], [3.35, 3.34, 47.14], [3.34, 3.34, 44.69], [4.48, 5.34, 43.87], [4.49, 5.34, 41.42], [5.62, 3.34, 40.6], [5.63, 3.34, 38.15], [3.33, 3.34, 37.32], [3.32, 3.32, 34.87], [4.47, 5.31, 34.06], [4.49, 5.35, 31.63], [5.54, 3.31, 30.72], [4.52, 5.35, 52.74], [1.08, 3.34, 51.19], [2.22, 1.33, 50.41], [2.22, 1.33, 47.97], [6.79, 1.33, 47.14], [6.78, 1.33, 44.69], [1.04, 3.34, 43.87], [1.05, 3.34, 41.42], [2.19, 1.33, 40.6], [2.2, 1.33, 38.15], [6.77, 1.33, 37.32], [6.75, 1.37, 34.88], [1.03, 3.34, 33.99], [1.01, 3.35, 31.47], [2.14, 1.23, 31.16], [1.09, 3.34, 52.74], [1.08, 7.36, 51.19], [2.22, 5.35, 50.41], [2.22, 5.35, 47.97], [6.79, 5.35, 47.14], [6.78, 5.34, 44.69], [1.04, 7.35, 43.87], [1.05, 7.35, 41.42], [2.19, 5.34, 40.6], [2.2, 5.34, 38.15], [6.77, 5.34, 37.32], [6.76, 5.34, 34.88], [1.01, 7.39, 34.12], [0.83, 7.28, 31.68], [2.18, 5.43, 30.88], [1.09, 7.36, 52.74]], "largest_force_eV_per_A": 0.03}, "notes_on_the_results": {"warnings": ["The joined cell has rearranged, moving an atom of S in BaS₃ by 1.5 Å, and another search could end elsewhere.", "The crystals have begun to react or mix, and the values include that. These atoms have lost at least half of their shortest bonds to their own crystal, and are bonded to the other: 1 S of BaS₃ (from S to Ge)."]}, "run_times": ["structure search with the learned potential PET-MAD and D3 (108 atoms): 165 s on 16 vCPUs (AMD EPYC).", "r²SCAN+rVV10 potentials and edges of a bulk crystal in our DFT code, 2 runs (2 to 8 atoms): 3 to 10 s each on 16 vCPUs (AMD EPYC, Intel Xeon).", "HSE06 band edges of a bulk crystal in our DFT code, 2 runs (2 to 8 atoms): 4 to 15 s each on 16 vCPUs (AMD EPYC, Intel Xeon).", "r²SCAN+rVV10 relaxation of a slab in our DFT code, 3 runs (48 to 108 atoms): 41 to 398 s each on 16 vCPUs (AMD EPYC, Intel Xeon).", "r²SCAN+rVV10 single point of a slab in our DFT code, 3 runs (48 to 108 atoms): 35 to 345 s each on 16 vCPUs (AMD EPYC, Intel Xeon)."]}